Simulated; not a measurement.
{"formula": "Ag2Nb4O7(SeO3)4", "space_group": "P-1", "property": "effective masses", "method": {"name": "r²SCAN without spin–orbit coupling or phonons, as the bare bands' conductivity masses, averaged over each edge's carriers at 300 K", "program": "The DFT code and BoltzTraP2 26.3.1", "known_error": "We have no test on bands as narrow as its holes', whose masses depend strongly on the functional, and whose real carriers often hop as small polarons, while in our tests the electrons' masses of 12 semiconductors were 8% off HSE06's."}, "notes": ["A carrier's mass is the harmonic mean over directions.", "The distance to the next band is the least at one k-point, among the states within 0.1 eV of the edge.", "A density-of-states mass gives the effective density of states at 300 K, and can lie under the conductivity mass where a band isn't parabolic.", "Values are capped at 50 mₑ. A heavier mass is only rough, and the interpolation's noise can make it far too light.", "Coordinates of k are in the reciprocal axes of the conventional cell.", "The remaining notes are on the crystal's structure and ground state.", "r²SCAN puts Cu's and Ag's filled d levels too high, so such a compound's gap is typically 0.8 to 1.5 eV too narrow, and can close."], "values": {"electron_mass_mₑ": 1.4, "electron_masses_by_direction_mₑ": {"at 12° from c": 0.74, "at 25° from [11−1]": 1.8, "at 14° from the normal to the bc plane": 4.2}, "electron_density_of_states_mass_mₑ": 1.5, "effective_density_of_conduction_states_at_300_K_per_cm3": 4.8e+19, "conduction_bottom_at": "zone-boundary point k = (0, 0.5, 0.5)", "distance_to_the_next_conduction_band_eV": 0.26, "hole_mass_mₑ": 11, "hole_masses_by_direction_mₑ": {"at 4° from [01−1]": 6.2, "at 5° from the normal to the bc plane": 10, "at 7° from [011]": "over 50"}, "hole_density_of_states_mass_mₑ": 6.6, "effective_density_of_valence_states_at_300_K_per_cm3": 4.3e+20, "valence_top_at": "zone-boundary point k = (0.5, 0, −0.5)", "distance_to_the_next_valence_band_eV": 0.23}, "structure": {"cell": {"a": 3.951, "b": 10.208, "c": 10.978, "alpha": 73.55, "beta": 89.85, "gamma": 81.72}, "sites": [["Ag", "2i", 0.3037, 0.5556, 0.365], ["Nb", "2i", 0.0703, 0.9461, 0.1812], ["Nb", "2i", 0.1685, 0.686, 0.7978], ["Se", "2i", 0.1552, 0.3238, 0.9154], ["Se", "2i", 0.2059, 0.2121, 0.5115], ["O", "1a", 0, 0, 0], ["O", "2i", 0.0431, 0.8713, 0.8035], ["O", "2i", 0.0668, 0.8566, 0.3749], ["O", "2i", 0.1046, 0.7351, 0.1748], ["O", "2i", 0.1104, 0.7306, 0.611], ["O", "2i", 0.1487, 0.6212, 0.9903], ["O", "2i", 0.1942, 0.4753, 0.8047], ["O", "2i", 0.2386, 0.3626, 0.5392], ["O", "2i", 0.3729, 0.3238, 0.2034], ["O", "2i", 0.4672, 0.0738, 0.8079]], "relaxed_in": "r²SCAN", "starting_structure": "a guess, made by putting other elements into another crystal's structure, and relaxing or resizing it with learned potentials"}, "ground_state": {"method": "r²SCAN", "program": "dft", "energy_above_hull_meV_per_atom": 0, "magnetic_order": "none"}, "notes_on_the_results": {"notes": ["Holes, whose edge lies at the zone-boundary point k = (0.5, 0, −0.5): 6.16 mₑ at 4° from [01−1], 10.1 at 5° from the normal to the bc plane and 58 at 7° from [011], with a harmonic mean of 10.8. Their density-of-states mass, with all bands and valleys, is 6.63 mₑ. At the edge's own wavevector, the next band lies 0.32 eV lower. Among the states within 0.1 eV of the edge, that vertical distance falls to about 0.23 eV."]}, "run_times": {"this_property": ["r²SCAN single point with band energies, 5 runs (29 atoms, 24 k-points): from 21 s (bands at 74 k-points) to 44 s (bands at 320 k-points) on 16 vCPUs (AMD EPYC), summing to 3.1 min.", "BoltzTraP2, band interpolation and Boltzmann transport (29 atoms, 7 bands, 591 irreducible k-points): 8 s on 4 vCPUs (AMD EPYC).", "Together these used 51 vCPU-minutes."]}}